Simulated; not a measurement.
{"property": "how strain changes a point defect's energies", "host": "bixbyite In2O3", "formula": "In2O3", "defect": "F on a site of O paired with an interstitial F", "symbol": "F_O–F_i", "method": "Plane-wave PAW DFT, in a supercell of 160 sites with one k-point away from Γ, Gaussian smearing of 0.01 eV and no symmetry, at 0 K and without vibrations, dispersion or spin–orbit coupling. Each charge starts from its own lowest site, structure and spin, which a search of many sites, rebonded shapes and random moves had found in r²SCAN and HSE06, without strain and with an older build. HSE06 relaxed the atoms to 0.005 eV/Å without strain, and to 0.01 at each strain of the series. DD-r²SCAN, r²SCAN and HSEsol each moved the atoms again, without strain. Each method has its own lattice and elastic constants, and its cutoff's middle is 510 eV in HSE06, 570 eV in DD-r²SCAN, 570 eV in r²SCAN and 570 eV in HSEsol. DD-r²SCAN is a dielectric-dependent global hybrid on r²SCAN, whose 23.2% of exact exchange is the inverse of r²SCAN's optical permittivity. Each relaxed cell was searched for lower electronic states, with an open shell's net spin held. A strained one starts from the unstrained structure and magnetic order, so another form may come lower under strain. Dipoles come from the stress less the perfect supercell's, averaged over the defect's own symmetry. Charged formation energies have Kumagai and Oba's correction, with r²SCAN's static permittivity and its slope in the strain. Their dipoles take the band edge's own slope, in place of the program's estimated offset.", "known_error": "Against measurements, and as a share of their mean size, HSE06 missed the volumes of 12 dopants in Si, Ge, GaAs and diamond by 20% on average, the pressure shifts of 16 levels in Si, Ge, GaAs and InP by 19%, and the traceless dipoles of 6 defects in Si and diamond by 26%, with every clear sign right. Most of those levels' shifts are largely the band's own. No other host was checked, and so no oxide or nitride.", "definitions": "Strain and stress are positive in tension. The conventional cell's a lies along x and its b in the plane of x and y, and tensors are listed as xx, yy, zz, yz, xz and xy. The elastic dipole is minus the formation energy's slope in the strain, with the atoms' chemical potentials fixed. The relaxation volume is that energy's slope in the pressure, where 1 Å³ is 6.24 meV/GPa. It's the crystal's change of volume at a fixed number of sites. An atom's listed neighbours are only its nearest, and may leave out bonds that are over about a tenth longer. A charged defect's values depend on where its electrons go, and have the Fermi level tied to the valence band's top unless they name the conduction band. Where a strain splits either edge, dipoles and slopes take its mean, while the series takes the highest valence state and the lowest conduction one. Under biaxial strain the crystal is a film on the named plane with a free face, and under uniaxial stress a bar along the named direction with free sides, both by linear elasticity. Slopes are for the printed orientation under each equivalent plane or direction. The series takes at each sign the one that lowers the energy most, as if the defect could turn. Each charge is oriented and turned by itself, so the difference of two charges' printed slopes needn't be a level's. The values hold only for the printed form and its copies under the host's symmetry. Any form on an unlike site or along an unlike bond wasn't strained, though it can lie close in energy and have slopes of the other sign.", "notes": ["All the methods share a supercell and k-point that needn't have the host's symmetry. Where an unpaired electron has nearly equal orbitals to choose from, that can pick one or turn the dipole.", "r²SCAN has no value for the charge +1, since an atom moved 0.49 Å from HSE06's structure.", "In HSE06 a first series tipped the charge +1 into a form that is 0.04 eV lower even without strain, and all its values are for that form.", "At a biaxial strain of -2% in HSE06, the charge +1 may have changed its form, as an atom moved 0.45 Å, its spin moved and its energy is 34 meV lower than the stresses account for."], "host_crystal": {"space_group": "Ia-3", "a_b_c_Å": {"HSE06": [10.139, 10.139, 10.139], "DD-r²SCAN": [10.079, 10.079, 10.079], "r²SCAN": [10.157, 10.157, 10.157], "HSEsol": [10.058, 10.058, 10.058]}, "volume_per_atom_Å3": {"HSE06": 13.03, "DD-r²SCAN": 12.8, "r²SCAN": 13.1, "HSEsol": 12.72}, "bulk_modulus_GPa": {"HSE06": 171, "DD-r²SCAN": 186, "r²SCAN": 169, "HSEsol": 183}, "elastic_constants_in_HSE06_GPa": {"C11": 260, "C12": 127, "C44": 67}, "band_gap_eV": {"HSE06": 2.64, "DD-r²SCAN": 3.67, "r²SCAN": 1.67, "HSEsol": 2.68}, "gap_under_pressure_meV_per_GPa": {"HSE06": 37.1, "DD-r²SCAN": 35.6, "r²SCAN": 33.7, "HSEsol": 34.7}, "dipole_to_add_per_unit_charge_for_the_conduction_band_in_HSE06_eV": [6.3, 6.3, 6.3, 0.0, 0.0, 0.0]}, "states": [{"charge": 1, "net_spin_μB": 1, "structure_in_HSE06": {"point_group_within_0.04_Å": "1", "in_words": "One F lies between the sites, with 2 In at 2.17 to 2.21 Å, 1 O at 2.33 Å, 1 F at 2.48 Å, 1 O at 2.51 Å and 1 In at 2.51 Å. One F has 4 In at 2.15 to 2.50 Å and 1 F at 2.48 Å, and lies 0.30 Å from a site of O, which in the perfect crystal has 4 neighbours at a mean 2.18 Å. The host's other largest moves are O by 0.67 Å. The largest moments, in μB, are 0.78 on O.", "nearest_atoms_Å": ["F -1.04 -0.66 -0.13", "F 1.04 0.66 0.13", "In 2.44 1.42 1.58", "In 0.17 -1.17 1.60", "In -2.85 -1.40 -1.18", "In -0.34 1.34 -1.48", "O -1.21 -2.68 1.00", "In 2.37 -0.85 -1.09", "O -1.90 0.07 -2.37"]}, "Bader_charges_and_volumes_in_HSE06": "F -0.78 e and 11.3 Å³; F -0.81 e and 11.6 Å³; the perfect host's In +1.97 e and 12.1 Å³; the perfect host's O -1.32 e and 13.6 Å³", "elastic_dipole_eV": {"HSE06": [10.5, 8.6, 10.7, -1.4, 3.2, 1.6], "DD-r²SCAN": [10.5, 8.8, 10.9, -1.4, 3.2, 1.7], "HSEsol": [10.5, 8.2, 10.5, -1.2, 3.3, 1.6]}, "relaxation_volume_Å3": {"HSE06": 9.3, "DD-r²SCAN": 8.7, "HSEsol": 8.5}, "relaxation_volume_with_the_Fermi_level_at_the_conduction_band_Å3": {"HSE06": 15.2, "DD-r²SCAN": 14.4, "HSEsol": 14.1}, "slopes_of_the_formation_energy": {"meV_per_%_of_biaxial_strain": {"(0 0 1)": {"HSE06": -87, "DD-r²SCAN": -82, "HSEsol": -80}, "(0 1 0)": {"HSE06": -128, "DD-r²SCAN": -126, "HSEsol": -127}, "(1 0 0)": {"HSE06": -90, "DD-r²SCAN": -91, "HSEsol": -81}}, "meV_per_%_of_strain_under_uniaxial_stress": {"[1 1 0]": {"HSE06": -51, "DD-r²SCAN": -51, "HSEsol": -49}, "[1 -1 0]": {"HSE06": -8, "DD-r²SCAN": -6, "HSEsol": -6}, "[1 0 -1]": {"HSE06": -1, "DD-r²SCAN": -1, "HSEsol": 0}, "[1 0 1]": {"HSE06": -85, "DD-r²SCAN": -86, "HSEsol": -86}, "[0 1 -1]": {"HSE06": -48, "DD-r²SCAN": -50, "HSEsol": -44}, "[0 1 1]": {"HSE06": -12, "DD-r²SCAN": -13, "HSEsol": -12}}}}, {"charge": 0, "net_spin_μB": 0, "structure_in_HSE06": {"point_group_within_0.1_Å": "1", "in_words": "One F lies between the sites, with 2 In at 2.16 to 2.17 Å, 1 In at 2.37 Å, 1 F at 2.38 Å and 2 O at 2.45 to 2.48 Å. One F has 3 In at 2.10 to 2.27 Å and 1 F at 2.38 Å, and lies 0.60 Å from a site of O, which in the perfect crystal has 4 neighbours at a mean 2.18 Å.", "nearest_atoms_Å": ["F -1.06 -0.54 -0.03", "F 1.06 0.54 0.03", "In 2.27 1.09 1.66", "In -0.18 -1.59 1.63", "In -0.52 1.05 -1.40", "In 2.17 -1.14 -1.00", "In -2.87 -1.79 -0.93", "O -1.62 -2.81 0.69", "O -2.09 -0.29 -2.28"]}, "Bader_charges_and_volumes_in_HSE06": "F -0.81 e and 10.9 Å³; F -0.80 e and 11.5 Å³", "elastic_dipole_eV": {"HSE06": [6.8, 8.7, 8.5, -1.9, 1.8, 2.1], "DD-r²SCAN": [6.7, 8.9, 8.5, -2.0, 1.7, 2.2], "r²SCAN": [6.3, 8.3, 8.0, -1.8, 1.7, 2.0], "HSEsol": [6.7, 8.7, 8.4, -1.9, 1.7, 2.1]}, "relaxation_volume_Å3": {"HSE06": 7.5, "DD-r²SCAN": 6.9, "r²SCAN": 7.1, "HSEsol": 6.9}, "slopes_of_the_formation_energy": {"meV_per_%_of_biaxial_strain": {"(0 0 1)": {"HSE06": -72, "DD-r²SCAN": -70, "r²SCAN": -66, "HSEsol": -68}, "(0 1 0)": {"HSE06": -68, "DD-r²SCAN": -63, "r²SCAN": -60, "HSEsol": -63}, "(1 0 0)": {"HSE06": -106, "DD-r²SCAN": -106, "r²SCAN": -100, "HSEsol": -103}}, "meV_per_%_of_strain_under_uniaxial_stress": {"[1 1 0]": {"HSE06": -52, "DD-r²SCAN": -53, "r²SCAN": -48, "HSEsol": -50}, "[1 -1 0]": {"HSE06": 3, "DD-r²SCAN": 5, "r²SCAN": 4, "HSEsol": 4}, "[1 0 -1]": {"HSE06": 1, "DD-r²SCAN": 1, "r²SCAN": 2, "HSEsol": 1}, "[1 0 1]": {"HSE06": -46, "DD-r²SCAN": -45, "r²SCAN": -42, "HSEsol": -44}, "[0 1 -1]": {"HSE06": -61, "DD-r²SCAN": -63, "r²SCAN": -58, "HSEsol": -61}, "[0 1 1]": {"HSE06": -10, "DD-r²SCAN": -10, "r²SCAN": -10, "HSEsol": -10}}}}], "levels": [{"transition": "(+1/0)", "above_the_valence_band_eV": {"HSE06": 0.36, "DD-r²SCAN": 0.87, "HSEsol": 0.26}, "growth_of_its_distance_from_the_valence_band_meV_per_GPa": {"HSE06": -11, "DD-r²SCAN": -11, "HSEsol": -10}, "growth_of_its_distance_from_the_conduction_band_meV_per_GPa": {"HSE06": 48, "DD-r²SCAN": 46, "HSEsol": 45}}], "agreement_of_the_methods": "Each of the defect's volumes and slopes has 3 to 4 methods. Of the 19 that aren't close to zero, they agree on every sign, and their range is a median 8% of the largest size. They agree on the order of the charges' volumes.", "series_in_HSE06": {"hydrostatic_pressure": {"volume_change_%": [-1.5, 0.0, 1.5], "pressure_GPa": [2.66, 0.0, -2.47], "band_gap_eV": [2.734, 2.637, 2.543], "charge_+1": {"change_in_formation_energy_meV": [150, 0, -146], "the_same_at_the_conduction_band_meV": [246, 0, -241], "mean_distance_from_F_to_its_2_nearest_In_Å": [2.186, 2.193, 2.199], "mean_distance_from_F_to_its_3_nearest_In_Å": [2.235, 2.245, 2.255]}, "charge_0": {"change_in_formation_energy_meV": [122, 0, -118], "mean_distance_from_F_to_its_3_nearest_In_Å": [2.201, 2.211, 2.22]}, "(+1/0)_above_the_valence_band_eV": [0.331, 0.359, 0.388]}, "biaxial_strain_on_(0 0 1)_unless_another_is_named": {"strain_%": [-2.0, -1.0, 0.0, 1.0, 2.0], "stress_GPa": [-5.54, -2.7, 0.0, 2.56, 4.99], "volume_change_per_unit_strain": 1.02, "band_gap_eV": [2.72, 2.685, 2.637, 2.558, 2.467], "rise_of_the_valence_top_beyond_its_mean_slope_meV": [38, 15, 0, 13, 33], "charge_+1": {"plane": ["(0 0 1)", "(0 0 1)", null, "(0 1 0)", "(0 1 0)"], "change_in_formation_energy_meV": [140, 102, 0, -113, -218], "the_same_at_the_conduction_band_meV": [222, 149, 0, -193, -388], "mean_distance_from_F_to_its_2_nearest_In_Å": [2.219, 2.196, 2.193, 2.214, 2.238], "mean_distance_from_F_to_its_3_nearest_In_Å": [2.195, 2.239, 2.245, 2.251, 2.257]}, "charge_0": {"plane": ["(0 1 0)", "(0 1 0)", null, "(1 0 0)", "(1 0 0)"], "change_in_formation_energy_meV": [151, 72, 0, -101, -193], "mean_distance_from_F_to_its_3_nearest_In_Å": [2.196, 2.203, 2.211, 2.217, 2.223]}, "(+1/0)_above_the_valence_band_eV": [0.37, 0.329, 0.359, 0.371, 0.383]}, "uniaxial_stress_along_[1 1 0]_unless_another_is_named": {"strain_%": [-1.0, 0.0, 1.0], "stress_GPa": [-1.81, 0.0, 1.74], "volume_change_per_unit_strain": 0.35, "band_gap_eV": [2.654, 2.637, 2.612], "rise_of_the_valence_top_beyond_its_mean_slope_meV": [5, 0, 3], "charge_+1": {"direction": ["[1 0 -1]", null, "[1 0 1]"], "change_in_formation_energy_meV": [6, 0, -81], "the_same_at_the_conduction_band_meV": [22, 0, -107], "mean_distance_from_F_to_its_2_nearest_In_Å": [2.199, 2.193, 2.213], "mean_distance_from_F_to_its_3_nearest_In_Å": [2.247, 2.245, 2.252]}, "charge_0": {"direction": ["[1 -1 0]", null, "[0 1 -1]"], "change_in_formation_energy_meV": [-3, 0, -59], "mean_distance_from_F_to_its_3_nearest_In_Å": [2.21, 2.211, 2.213]}, "(+1/0)_above_the_valence_band_eV": [0.35, 0.359, 0.381]}}, "run_times": ["HSE06 relaxation and search for lower states of the perfect supercell, in the DFT code (160 atoms): 33 s on one H200.", "HSE06 relaxation and search for lower states, in the DFT code, 4 runs (161 atoms): 31 to 66 s each on one H200.", "HSE06 relaxations and searches for lower states under strain of the perfect supercell, in the DFT code (160 atoms): 53 s on one H100.", "HSE06 relaxations and searches for lower states under strain of the perfect supercell, in the DFT code, 7 runs (160 atoms): 51 to 116 s each on one H200.", "HSE06 relaxations and searches for lower states under strain, in the DFT code (161 atoms): 301 s on one H100.", "HSE06 relaxations and searches for lower states under strain, in the DFT code, 2 runs (161 atoms): 201 to 325 s each on one H200.", "DD-r²SCAN relaxation and search for lower states of the perfect supercell, in the DFT code (160 atoms): 50 s on one H100.", "DD-r²SCAN relaxation and search for lower states, in the DFT code, 2 runs (161 atoms): 48 to 74 s each on one H200.", "r²SCAN relaxation and search for lower states of the perfect supercell, in the DFT code (160 atoms): 91 s on 16 vCPUs (AMD EPYC).", "r²SCAN relaxation and search for lower states, in the DFT code, 2 runs (161 atoms): 123 to 756 s each on 16 vCPUs (AMD EPYC).", "HSEsol relaxation and search for lower states of the perfect supercell, in the DFT code (160 atoms): 105 s on one H200.", "HSEsol relaxation and search for lower states, in the DFT code, 2 runs (161 atoms): 42 to 62 s each on one H200."]}